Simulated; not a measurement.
{"series": "Cu at the Σ7 (321)[-111] symmetric tilt boundary of fcc metals", "what_changes": "the host", "about": "These values are gathered from the members' own records, and the series may have further members that aren't given here. A pair of members is compared in the methods that have both. The methods disagree on it if two put it in opposite orders, each by more than any stated margin, and it's otherwise too close to tell if one is within that margin. Signs are counted likewise. A percentage is null where the mean size is within the margin. Agreement between methods doesn't show that they're right.", "quantities": [{"quantity": "segregation energy, in eV: the guest's lowest form at the boundary less its lowest in the bulk, so negative where it's bound", "methods_and_checks": ["r²SCAN relaxations, from a learned potential's search, with the other methods as single points on those structures, scaled to their own lattices. They're at 0 K, with one guest in a small periodic cell. In our tests on 14 cases in metals, twice the area moved the lowest segregation energy by 0.04 eV on average (6% of the mean size, and at most 0.20 eV), and the change in the work of separation by 0.05 eV on average (5% of the mean size, and at most 0.39 eV). Harder searches on other potentials found a form over 0.05 eV lower, in the bulk or at the boundary, in none of 40 random cases, and on the faces in 1 of 40. This sort missed its lab check, of segregation energies in metals. Differences between guests' enthalpies in one metal were off by 0.43 eV, or 139% of their measured size. The median of three of our higher-energy boundaries stood for a polycrystal. Ours is the lowest site's energy at 0 K, while a measurement is made hot, and averages over many sites."], "members": [{"member": "Al", "r²SCAN": -0.45, "PBEsol": -0.43, "RPBE": -0.35}, {"member": "Rh", "r²SCAN": -0.19, "PBEsol": -0.26, "RPBE": -0.18}, {"member": "Ir", "r²SCAN": -0.16, "PBEsol": -0.15, "RPBE": -0.15}], "agreement": {"margin": 0.05, "all methods": {"on_each_member's_sign": {"agree": 3, "disagree": 0}, "on_each_pair's_order": {"agree": 2, "disagree": 0, "too_close_to_tell": 1}}, "PBEsol against r²SCAN": {"on_each_member's_sign": {"agree": 3, "disagree": 0}, "on_each_pair's_order": {"agree": 2, "disagree": 0, "too_close_to_tell": 1}, "mean_difference": -0.0133, "mean_absolute_difference_as_percent_of_the_mean_size": 12.5, "mean_absolute_difference_in_changes_between_members_as_percent_of_their_mean_size": 31.0}, "RPBE against r²SCAN": {"on_each_member's_sign": {"agree": 3, "disagree": 0}, "on_each_pair's_order": {"agree": 2, "disagree": 0, "too_close_to_tell": 1}, "mean_difference": 0.04, "mean_absolute_difference_as_percent_of_the_mean_size": 15.0, "mean_absolute_difference_in_changes_between_members_as_percent_of_their_mean_size": 31.0}}}, {"quantity": "change in the ideal work of separation, in eV for each guest, when the boundary is parted into two free faces, with the guest in its lowest form on or just under either face", "methods_and_checks": ["r²SCAN relaxations, from a learned potential's search, with the other methods as single points on those structures, scaled to their own lattices. They're at 0 K, with one guest in a small periodic cell. In our tests on 14 cases in metals, twice the area moved the lowest segregation energy by 0.04 eV on average (6% of the mean size, and at most 0.20 eV), and the change in the work of separation by 0.05 eV on average (5% of the mean size, and at most 0.39 eV). Harder searches on other potentials found a form over 0.05 eV lower, in the bulk or at the boundary, in none of 40 random cases, and on the faces in 1 of 40. This sort passed its lab check, of the sign of a guest's effect on cohesion in metals. Most of those measurements are loose, and the size of the change is unchecked."], "members": [{"member": "Al", "r²SCAN": 0.3, "PBEsol": 0.29, "RPBE": 0.19}, {"member": "Rh", "note": "In r²SCAN, on the faces, the cell without the guest is magnetic, which may be an artefact.", "r²SCAN": -0.54, "PBEsol": -0.62, "RPBE": -0.57}, {"member": "Ir", "r²SCAN": -1.05, "PBEsol": -1.19, "RPBE": -1.04}], "agreement": {"margin": 0.05, "all methods": {"on_each_member's_sign": {"agree": 3, "disagree": 0}, "on_each_pair's_order": {"agree": 3, "disagree": 0}}, "PBEsol against r²SCAN": {"on_each_member's_sign": {"agree": 3, "disagree": 0}, "on_each_pair's_order": {"agree": 3, "disagree": 0}, "mean_difference": -0.0767, "mean_absolute_difference_as_percent_of_the_mean_size": 12.2, "mean_absolute_difference_in_changes_between_members_as_percent_of_their_mean_size": 9.6}, "RPBE against r²SCAN": {"on_each_member's_sign": {"agree": 3, "disagree": 0}, "on_each_pair's_order": {"agree": 3, "disagree": 0}, "mean_difference": -0.0433, "mean_absolute_difference_as_percent_of_the_mean_size": 7.9, "mean_absolute_difference_in_changes_between_members_as_percent_of_their_mean_size": 8.9}}}]}